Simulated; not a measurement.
{"formula": "Er5O4(SeO3)2Cl3", "space_group": "C2/m", "property": "refractive index and optical absorption", "method": {"name": "r²SCAN by independent particles, moved to HSE06's gap, without excitons, local fields, phonons or spin–orbit coupling", "program": "our DFT code", "known_error": "We have no test with 4f electrons held in the core, and in our tests on 54 other crystals with direct gaps over 1.2 eV, it missed the refractive index measured below the gap by 3% on average."}, "notes": ["Local fields, which are strong in a molecule or a molecular ion, would lower the index most along its bonds, and can halve the birefringence. The 4f electrons of Er are held in the core, so every transition from or to them is missing, and the real crystal can absorb light below these onsets.", "The remaining notes are on the crystal's structure and ground state.", "Er is calculated as trivalent, with its 4f electrons held in the core, so their moment and levels are left out. Its PAW file is pslibrary's, regenerated with an added f projector that was set by agreement with VASP.", "The gap in r²SCAN is usually too narrow, but the 4f levels that are left out, above all Pr's and Tb's, can really lie inside a wide gap, and make the real one narrower still."], "structure": {"cell": {"a": 11.905, "b": 5.402, "c": 9.716, "beta": 90.96}, "sites": [["Er", "2a", 0, 0, 0], ["Er", "4i", 0.2869, 0, 0.8981], ["Er", "4i", 0.404, 0, 0.2322], ["Se", "4i", 0.0944, 0, 0.3181], ["Cl", "2d", 0, 0.5, 0.5], ["Cl", "4i", 0.1635, 0, 0.6523], ["O", "4i", 0.2312, 0, 0.2926], ["O", "8j", 0.0595, 0.2389, 0.2032], ["O", "8j", 0.1435, 0.2546, 0.9406]], "relaxed_in": "r²SCAN", "starting_structure": "a guess, made by putting other elements into another crystal's structure, and relaxing or resizing it with learned potentials"}, "values": {"refractive_index_at_long_wavelengths": 1.9, "electronic_permittivity": 3.6, "refractive_index_at_589_nm": 1.93, "refractive_index_at_589_nm_by_polarisation": {"at 27° from c": 1.87, "along b": 1.93, "at 28° from a": 1.98}, "birefringence_at_long_wavelengths": 0.099, "birefringence_at_589_nm": 0.106, "abbe_number": 43, "onset_of_direct_absorption_at_1_per_μm_eV": 5.75, "onset_above_band_gap_eV": 0.34, "onset_of_direct_absorption_at_10_per_μm_eV": 5.92, "direct_absorption_at_589_nm_per_μm": 0, "efficiency_of_an_ideal_solar_cell_0.5_μm_thick_by_direct_absorption_percent": 0.0}, "ground_state": {"method": "r²SCAN", "program": "our DFT code", "energy_above_hull_meV_per_atom": 9, "magnetic_order_without_4f_moments": "none"}, "notes_on_the_results": {"notes": ["Every transition is moved up by 1.05 eV, which makes the least direct gap 5.69 eV, as in HSE06. The band gap in HSE06 is 5.42 eV, and without phonons nothing is absorbed between the two.", "The transition across r²SCAN's least direct gap, at Γ, is forbidden or nearly so: its Kane energy 2|p|²/m is under 0.01 eV. The first transition at that point whose mean Kane energy is 1 eV or more lies 1.61 eV higher.", "Some polarisation reaches 1 per μm at 5.71 eV, and at 5.91 eV all of them do, a spread of 0.19 eV. The first polarisation lies at 11° from a and the last at 33° from c, 69° apart.", "Up to 13 eV, the mean ε₂, smoothed by 0.1 eV, has peaks of 5.3 at 9.7 eV and 5.2 at 11.7 eV.", "The onsets share the error of HSE06's gap. In our tests on crystals other than halides to which it gave 4 to 6 eV, HSE06 missed 14 measured band gaps by 0.4 eV on average, nearly always too narrow, and 28 edges of absorption by as much, either way."]}, "run_times": {"this_property": ["Our DFT code, HSE06 single point with band energies (20 atoms, 24 k-points, bands at 6 k-points): 4.8 min on 16 vCPUs (Intel Xeon).", "Our DFT code, r²SCAN single point with independent-particle optics (20 atoms, 60 k-points, 30-point k-mesh for the optics, 174 bands, k·p interpolation between the k-points): 3.3 min on 4 vCPUs (Intel Xeon).", "Our DFT code, r²SCAN single point with independent-particle optics (20 atoms, 60 k-points, 1 k-point for the optics, 65 empty bands): 79 s on 4 vCPUs (Intel Xeon).", "Together these used 96 vCPU-minutes."]}}